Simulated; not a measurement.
{"series": "Adsorption of CO on hydroxylated HfO₂", "what_changes": "its form and face", "about": "These values are gathered from the members' own records, and the series may have further members that aren't given here. A pair of members is compared in the methods that have both. The methods disagree on it if two put it in opposite orders, each by more than any stated margin, and it's otherwise too close to tell if one is within that margin. Signs are counted likewise. A percentage is null where the mean size is within the margin. Agreement between methods doesn't show that they're right.", "quantities": [{"quantity": "adsorption energy, in eV", "methods_and_checks": ["Plane-wave PAW DFT, with one adsorbate in a periodic slab's cell. A learned potential proposed the poses, r²SCAN+rVV10 relaxed the best, and the other functionals took its lowest structure, which they relaxed again on metals and left as it was elsewhere, so another form may be lower in them. Each value is for the lowest structure found in which the adsorbate stays whole, counted from the clean slab and the free adsorbate, and is negative for binding. A member that reacted in every start, or in effect in its lowest structure, is missing. Reactions weren't searched for and no barrier was calculated, so a member with no remark on a lower product may be only metastable too. Members can also differ in their cell, as each one's coverage shows, and unlike surfaces in their slab's thickness and in how fully they're ended."], "members": [{"member": "hydroxylated monoclinic HfO₂(-111), with 2.3 terminal OH and 2.3 bridging OH per nm²", "note": "0.8 per nm²; C bonded to the surface's Hf at 2.54 Å; its class is unchecked against measurements", "r²SCAN+rVV10": -0.63, "rev-vdW-DF2": -0.54, "RPBE-D3": -0.44, "HSE06-D3": -0.59, "ωB97M-V": -0.58}, {"member": "hydroxylated monoclinic HfO₂(001), with 7.6 bridging OH per nm²", "note": "0.9 per nm²; C bonded to the surface's Hf at 2.52 Å; its class is unchecked against measurements", "r²SCAN+rVV10": -0.46, "rev-vdW-DF2": -0.37, "RPBE-D3": -0.24, "HSE06-D3": -0.4, "ωB97M-V": -0.37}, {"member": "amorphous HfO₂ with 6.7 OH per nm²", "note": "0.8 per nm²; C bonded to the surface's Hf at 2.58 Å, reaching below the outermost atoms; its class is unchecked against measurements", "r²SCAN+rVV10": -0.48, "rev-vdW-DF2": -0.4, "RPBE-D3": -0.32, "HSE06-D3": -0.44, "ωB97M-V": -0.43}], "agreement": {"margin": 0.05, "all methods": {"on_each_member's_sign": {"agree": 3, "disagree": 0}, "on_each_pair's_order": {"agree": 2, "disagree": 0, "too_close_to_tell": 1}}, "rev-vdW-DF2 against r²SCAN+rVV10": {"on_each_member's_sign": {"agree": 3, "disagree": 0}, "on_each_pair's_order": {"agree": 2, "disagree": 0, "too_close_to_tell": 1}, "mean_difference": 0.0867, "mean_absolute_difference_as_percent_of_the_mean_size": 16.6, "mean_absolute_difference_in_changes_between_members_as_percent_of_their_mean_size": 5.9}, "RPBE-D3 against r²SCAN+rVV10": {"on_each_member's_sign": {"agree": 3, "disagree": 0}, "on_each_pair's_order": {"agree": 2, "disagree": 0, "too_close_to_tell": 1}, "mean_difference": 0.19, "mean_absolute_difference_as_percent_of_the_mean_size": 36.3, "mean_absolute_difference_in_changes_between_members_as_percent_of_their_mean_size": 35.3}, "HSE06-D3 against r²SCAN+rVV10": {"on_each_member's_sign": {"agree": 3, "disagree": 0}, "on_each_pair's_order": {"agree": 2, "disagree": 0, "too_close_to_tell": 1}, "mean_difference": 0.0467, "mean_absolute_difference_as_percent_of_the_mean_size": 8.9, "mean_absolute_difference_in_changes_between_members_as_percent_of_their_mean_size": 11.8}, "ωB97M-V against r²SCAN+rVV10": {"on_each_member's_sign": {"agree": 3, "disagree": 0}, "on_each_pair's_order": {"agree": 2, "disagree": 0, "too_close_to_tell": 1}, "mean_difference": 0.0633, "mean_absolute_difference_as_percent_of_the_mean_size": 12.1, "mean_absolute_difference_in_changes_between_members_as_percent_of_their_mean_size": 23.5}}}]}